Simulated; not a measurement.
{"reaction": "MoHCp(CO)3 + Si2H6 → Mo(SiH3)Cp(CO)3 + SiH4", "what": "Silylation in the gas: H on Mo changes places with SiH3 on the Si of Si2H6.", "abbreviations": {"Cp": "cyclopentadienyl, C5H5"}, "about": "One reaction of two uncharged molecules in the gas. The first is a precursor for atomic layer or chemical vapour deposition, a fragment of one or the product of its earlier exchanges, and the other a co-reactant, etchant, by-product or radical that it may meet. Such reactions run where doses overlap, and are only analogues of those on a surface. The reaction was listed by rule, so the same pair may react faster in another way, and its molecules may never have been made. Each is taken as a monomer, though some, such as BH3 and many of Al's, dimerise. Formulas show which atoms are joined, and no multiple bonds.", "method": {"program": "PySCF 2.15.1, in Gaussian basis sets with density fitting. Elements beyond Kr have scalar-relativistic core potentials, and lighter ones no relativity.", "search": "The learned potential OrbMol-v2 searched each molecule's shapes, conformers and spins. It sought the path from random guesses with the bonds half made, and by drawing the free molecules together, and followed each saddle down on both sides. Isomers of one complex are taken to interconvert freely.", "structures": "The lowest few forms of each molecule and the lowest path's saddles were relaxed in ωB97X-D3(BJ), in def2-TZVP with def2-SVP on C and H. So were that path's intermediates, and the reactants' complex and the deepest one where the potential binds them by over 34 kJ/mol, in one whole spin. That functional also gave the harmonic vibrations (by finite differences), the dipoles, the Mayer bond orders and the Hirshfeld charges, whose free atoms are spherical, spin-restricted Hartree–Fock ones.", "energies": "Single points on those structures in def2-TZVPD, with no counterpoise correction. ωB97M-V is the main method, and each molecule has the spin that is lowest in it. Open shells are unrestricted, and so is a singlet saddle, pair's complex or molecule with a partly filled d shell, where ωB97X-D3(BJ) finds that lower. Those states were tested for stability only in that functional, from which the others start. The d⁰ molecules of Cr, Ru and Os were tested too, unless a doubt says otherwise, but are taken as open shells only where all four functionals prefer that by 8 kJ/mol or more, since exact exchange favours it. Other singlet molecules are restricted and untested. r²SCAN has no exact exchange, and usually puts barriers too low. Spin–orbit coupling is left out, but for the levels of free O, OH and halogen atoms, which are from separate first-order PBE0 runs in our DFT code.", "thermal_terms": "Ideal gases at 1 bar, of rigid rotors with unscaled harmonic vibrations, each in one conformer. The entropy of modes under about 100 cm⁻¹ is damped by Grimme's formula. All the methods share these terms.", "rates": "Transition-state theory from the free reactants over each saddle, with Eckart's tunnelling. That is in series with their meeting, as hard spheres 5 Å across, and with the products' parting, by detailed balance with such a meeting (or for a single product, with its falling apart at kT/h). They're forward rates, in the limit of high pressure, with any complex in a steady state. An error of 10 kJ/mol changes one eightfold at 300 °C. The shared entropies' error can be tenfold too, and isn't in the spread."}, "known_errors": ["Against measurements on small molecules, ωB97M-V missed three of our five marks. Its reaction enthalpies are off by 7 kJ/mol on average (8%) in 27 cases with no transition metal, which passed, and by 20 (24%) in 14 with one, which missed. Its 16 rates of abstraction are off threefold on average, which passed. Its 12 other rates are off twentyfold, and their changes between like cases by 106%, which missed. The worst are its only two of transition metals: Ti(NMe2)4 with NH3 is ten million times too slow, for no known reason, and Fe(CO)4 with H2, which changes spin, 20,000 times too fast. Its 20 activation energies are off by 7 kJ/mol (42%), which missed. In that order CCSD(T), which lacks that Ti case, is off by 6%, 16%, elevenfold, eightfold and 21%. Four more cases have no calculated rate. Nearly all the rates are of silanes and germanes, and none is of Mo, W, Ru, Rh or Ir, nor of an exchange between centres, a silylation, an addition to an oxo or a transfer of O.", "In 47 random cases with a rate, most of them small, a separate search from other random starts gave one over ten times higher in 1 (2%), by 300,000 times, and over ten times lower in 2.", "DFT refines only the potential's lowest saddle for a stage, unless that fails. "], "molecules": {"MoHCp(CO)3": {"spin": "singlet", "reacting_bonds": ["Mo–H 1.70 Å, order 0.72"], "charges_e": ["Mo +0.30"], "dipole_D": 3.69, "symmetry_number": 1}, "Si2H6": {"spin": "singlet", "reacting_bonds": ["Si–Si 2.33 Å, order 0.95"], "charges_e": ["Si +0.20"], "dipole_D": 0.0, "symmetry_number": 6}, "Mo(SiH3)Cp(CO)3": {"spin": "singlet", "reacting_bonds": ["Mo–Si 2.54 Å, order 0.81"], "charges_e": ["Mo +0.29"], "dipole_D": 4.25, "symmetry_number": 1}, "SiH4": {"spin": "singlet", "reacting_bonds": ["Si–H 1.48 Å, order 0.96"], "charges_e": ["Si +0.29"], "dipole_D": 0.0, "symmetry_number": 12}}, "reaction_enthalpy_at_298_K_kJ_mol": {"ωB97M-V": -43.9, "PW6B95-D3(BJ)": -45.1, "PBE0-D3(BJ)": -39.5, "r²SCAN-D4": -39.0, "range": "6.1 kJ/mol, 15% of their mean size", "signs": "agree"}, "of_which_zero_point_kJ_mol": 3.5, "reaction_entropy_at_298_K_J_mol_K": -27.4, "ωB97M-V_reaction_free_energy_at_1_bar_kJ_mol": {"100 °C": -33.5, "200 °C": -30.5, "300 °C": -27.4, "400 °C": -24.2}, "paths": [{"whole_spin": "singlet", "tries": 176, "path": "The lowest found. A lower one may exist.", "stages": [{"saddle_between": "the reactants' complex and the products' complex, by descents in DFT", "imaginary_mode_cm-1": "368i", "enthalpy_over_the_free_reactants_at_298_K_kJ_mol": {"ωB97M-V": 273.1, "PW6B95-D3(BJ)": 244.5, "PBE0-D3(BJ)": 253.3, "r²SCAN-D4": 253.2, "range": "28.6 kJ/mol, 11% of their mean size", "signs": "agree"}, "of_which_zero_point_kJ_mol": 4.8, "entropy_at_298_K_J_mol_K": -177.5, "parting": ["Mo–H 1.87 Å, order 0.38", "Si–Si 2.58 Å, order 0.53"], "forming": ["Mo–Si 3.32 Å, order 0.25", "Si–H 1.61 Å, order 0.49"], "other_bonds_between_the_two": ["Mo–Si 2.77 Å, order 0.45"], "charge_on_the_first_reactants_atoms_e": 0.36, "structure_Å": "Mo 0.00 0.00 0.00; C -0.62 -0.89 2.01; H -0.48 -1.95 2.22; C 0.27 0.16 2.39; H 1.23 0.05 2.89; C -0.34 1.38 2.02; H 0.09 2.38 2.13; C -1.58 1.11 1.38; H -2.27 1.86 0.99; C -1.78 -0.30 1.41; H -2.66 -0.83 1.06; C 1.78 -0.88 -0.32; O 2.78 -1.44 -0.37; C -0.91 0.22 -1.79; O -1.51 0.31 -2.76; C -0.52 -1.88 -0.62; O -0.71 -2.92 -1.06; H 0.99 1.58 0.19; Si 0.53 2.51 -1.03; H -0.30 2.86 -2.24; H 1.88 3.14 -1.10; H -0.28 3.35 -0.05; Si 1.82 0.94 -2.61; H 3.24 0.79 -2.17; H 1.83 1.91 -3.75; H 1.44 -0.38 -3.22"}]}], "rates": {"°C": [100, 200, 300, 400], "log10_rate_constant_cm3_per_molecule_and_s": {"ωB97M-V": [-53.9, -45.7, -40.3, -36.4], "PW6B95-D3(BJ)": [-49.9, -42.5, -37.7, -34.2], "PBE0-D3(BJ)": [-51.1, -43.5, -38.5, -34.9], "r²SCAN-D4": [-51.1, -43.5, -38.5, -34.9], "range": [4.0, 3.2, 2.6, 2.2]}, "ωB97M-V_log10_chance_per_collision": [-44.4, -36.2, -30.9, -27.1], "ωB97M-V_limited_at_300_°C_by": "a saddle", "ωB97M-V_tunnelling_factor_at_the_highest_saddle": [1.1, 1.1, 1.0, 1.0]}, "run_times": ["search over shapes, conformers and spins, with the learned potential OrbMol-v2, 4 runs (5 to 21 atoms): 13 to 160 s each on 4 vCPUs (AMD EPYC, Intel Xeon).", "ωB97X-D3(BJ) relaxations and vibrations, and single points in four functionals, in PySCF (18 atoms): 3,299 s on 8 vCPUs (AMD EPYC).", "ωB97X-D3(BJ) relaxations and vibrations, and single points in four functionals, in PySCF, 2 runs (5 to 8 atoms): 24 to 60 s each on 4 vCPUs (AMD EPYC).", "ωB97X-D3(BJ) relaxations and vibrations, and single points in four functionals, in PySCF (21 atoms): 3,405 s on 16 vCPUs (AMD EPYC).", "search for a reaction's path, with the learned potential OrbMol-v2, 2 runs (26 atoms): 1,416 to 1,431 s each on 16 vCPUs (AMD EPYC).", "ωB97X-D3(BJ) saddle search and vibrations, and single points in four functionals, in PySCF (26 atoms): 9,051 s on 16 vCPUs (AMD EPYC)."]}